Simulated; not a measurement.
{"formula": "Ba4US6", "space_group": "R-3c", "property": "orbital make-up of the electronic states", "method": {"name": "r²SCAN+rVV10, with Löwdin's projections of the states", "program": "our DFT code", "known_error": "In our tests on 61 crystals, our DFT code and VASP agreed within 0.05 eV on a centre and 1 point on a share nine times in ten, but another choice of orbitals often changes a share by 10 to 60% of itself, and typically moves a centre by 0.1 eV, or by 0.3 for an early metal's d and 0.7 for a metal's p."}, "notes": ["Our DFT code projects the states on free atoms' orbitals, made orthogonal by Löwdin's method, and our own script averages over energy, so counts and shares are approximate.", "A shell's centre is the mean energy of the middle 80% of its filled states, over all its element's atoms, and its marks are the means around their 10% and 90% points. Its count includes its share of the bonds, so a formally empty shell has one too.", "Energies are from the valence-band top, and states are counted down to −12 eV, or −17 for Ba 5p, U 6d and S 3p. A shell may have gaps between its marks, so its centre is a mean and needn't be a level. Weight in a distant band can pull a mark far out, and the centre too.", "In reality the 5f states of U are much changed by spin–orbit coupling and by correlation, which are left out, so their figures are only a rough guide.", "The shares of the highest filled and the lowest empty state are means over any states that are degenerate with them. Those within 0.3 eV can differ, since a flatter band nearby can outweigh that state.", "The rest of the states lies in shells that aren't named, such as most elements' outer s, or in no orbital, as between the atoms. Most metals' empty p shells aren't projected on, so their neighbours' counts and shares take in part of that weight.", "The empty d shell of Ba is projected on for the shares, and not for the counts.", "The d shells of Ba and U are wide enough to take in part of the neighbours' states, so their weight in the filled states can be too high.", "These states are calculated without spin–orbit coupling, which would split Ba 5p.", "The remaining notes are on the crystal's structure and ground state.", "A partly filled 5f shell has several states in r²SCAN, and a calculation can end in one that is up to 0.1 eV per atom above the lowest, with another gap and another ranking of the magnetic orders.", "The ground state's moments on uranium are the spins alone, without the orbital moments that spin–orbit coupling brings. The real moments on uranium, and their order, may be quite different, or they may vanish.", "r²SCAN puts the filled 5f levels of uranium too high and the empty ones too low, so the real gap may be much wider than r²SCAN's.", "With spin–orbit coupling a gap in r²SCAN+rVV10 is usually too narrow, so it needn't be nearer the real one than the gap without.", "r²SCAN+rVV10 can choose the wrong magnetic order, or give one to a crystal that really has none."], "caution": "The crystal's structure or ground state is in some doubt; see the notes after the results.", "values": {"filled_shells": {"Ba 5p": {"electrons_per_atom": 6.0, "centre_eV": -13.31, "lower_mark_eV": -13.9, "upper_mark_eV": -12.1}, "U 6d": {"electrons_per_atom": 2.6, "centre_eV": null, "lower_mark_eV": null, "upper_mark_eV": -2.7}, "U 5f": {"electrons_per_atom": 2.9, "centre_eV": -0.89, "lower_mark_eV": -2.7, "upper_mark_eV": 0.0}, "S 3p": {"electrons_per_atom": 5.1, "centre_eV": -2.7, "lower_mark_eV": -3.7, "upper_mark_eV": -1.8}}, "shares_within_0.3_eV_of_the_valence_band_top_percent": {"U 5f": 88, "S 3p": 8, "Ba 5d": 3, "the rest": 1}, "shares_within_0.3_eV_of_the_conduction_band_bottom_percent": {"U 5f": 76, "S 3p": 11, "Ba 5d": 9, "U 6d": 1, "the rest": 3}, "shares_of_the_highest_filled_state_percent": {"U 5f": 85, "S 3p": 12, "Ba 5d": 2, "the rest": 1}, "shares_of_the_lowest_empty_state_percent": {"U 5f": 75, "Ba 5d": 14, "S 3p": 7, "U 6d": 1, "the rest": 3}}, "structure": {"cell": {"a": 12.207, "c": 15.185}, "sites": [["Ba", "6a", 0, 0, 0.25], ["Ba", "18e", 0.3715, 0, 0.25], ["U", "6b", 0, 0, 0], ["S", "36f", 0.027, 0.1923, 0.3955]], "relaxed_in": "r²SCAN+rVV10", "starting_structure": "a guess, made by putting other elements into another crystal's structure, and relaxing or resizing it with learned potentials"}, "ground_state": {"method": "r²SCAN+rVV10", "program": "our DFT code", "energy_above_hull_meV_per_atom": 0, "magnetic_order": "antiferromagnetic", "kind_of_order_is_decided_in_this_method": false}, "notes_on_the_results": {"notes": ["Part of U 6d lies far down, among the s bands, which pull its lower mark down to −13.0 eV, and can pull its centre too, which comes out at −5.26 eV, so neither is given as a value.", "The highest energy at which Ba 5p holds most of the states is −13.14 eV, and the next band begins 0.20 eV above that.", "The remaining notes are on the crystal's structure and ground state.", "The magnetic order is undecided, since the lowest states are too close to rank with confidence. The spins lie 7.5 Å or more apart and hardly couple, so they would be paramagnetic at all but the lowest temperatures.", "The gap depends on the order: in r²SCAN+rVV10 and on the same k-points, another state, with a net moment of 2.0 μB per formula unit, has a gap that is 0.11 eV narrower."]}, "run_times": {"this_property": ["Our DFT code, r²SCAN+rVV10 single point with density of states, 2 runs (22 atoms, 4×4×4 k-mesh, 7×7×7 k-mesh for the density of states, spin-polarised): 3.2 to 8.6 min each on 16 vCPUs.", "Of these, the runs added for the analysis of the shells (methods run: r²SCAN+rVV10) used 51 vCPU-minutes.", "Of these, the runs added for the analysis of the band edges (methods run: r²SCAN+rVV10) used 2.3 vCPU-hours.", "A calculation may also rest on runs that weren't added for it."]}}